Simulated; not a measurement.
{"material": "amorphous Si₅₁Al₃₉Ti₁₀ oxide", "family": "silicate, aluminate and oxynitride glasses", "design": {"Al": 39, "Mg": 0, "Sr": 0, "La": 0, "Y": 0, "Sc": 0, "Ta": 0, "Ti": 10, "nitrogen": 0}, "nominal_atomic_percent": {"Si": 18.18, "Al": 13.9, "Ti": 3.56, "O": 64.35}, "method": "One small cell of this glass, which a learned potential quenched from the melt. r²SCAN in the DFT code relaxed the atoms without spin, in a cell whose volume the potential had set, and HSE06 was run on the result. A gap lies between a cell's highest filled and lowest empty levels at Γ, so tail and defect states count. The formation energy is from the elements' crystals and O₂ and N₂ molecules, with no correction. The quench is many orders of magnitude faster than any real melt's, and the glass has no hydrogen or pores, so a deposited film may be denser or lighter. This composition may crystallise or unmix when it is really melted.", "check_against_measurements": "None of these values has been checked against measurements.", "atoms_in_the_cell": {"Al": 10, "O": 51, "Si": 15, "Ti": 3}, "shows_crystalline_order": false, "formation_energy_ev_per_atom": -2.984, "r2scan_gap_ev": 3.13, "hse06_gap_ev": 4.457, "relaxation": {"converged": true, "steps": 8, "energy_change_ev": -0.144, "largest_force_left_ev_per_angstrom": 0.051}, "structure_from_the_learned_potential": {"cubic_cell_side_angstrom": 10.356, "positions_angstrom": {"Al": [[6.797, 4.813, 1.023], [10.217, 4.649, 5.248], [2.0, 3.209, 6.133], [8.278, 10.169, 10.283], [6.934, 1.614, 7.495], [0.578, 6.198, 2.397], [5.666, 10.259, 5.72], [1.899, 3.31, 3.042], [0.564, 5.833, 7.643], [9.001, 6.979, 4.99]], "O": [[6.247, 6.412, 0.635], [7.233, 6.418, 4.586], [2.95, 10.036, 2.792], [0.969, 8.477, 9.668], [4.838, 5.758, 7.134], [8.566, 2.428, 7.218], [4.975, 8.779, 0.837], [4.456, 6.746, 4.009], [3.784, 6.514, 1.424], [7.295, 9.967, 1.255], [10.056, 7.315, 1.361], [9.678, 6.132, 6.372], [9.153, 8.663, 5.078], [8.572, 3.906, 4.814], [1.339, 9.283, 4.714], [2.724, 9.803, 8.384], [3.598, 3.821, 5.973], [9.007, 1.451, 3.318], [2.215, 6.355, 7.809], [10.123, 6.136, 9.316], [8.4, 4.696, 0.448], [2.301, 5.165, 3.088], [0.503, 8.899, 7.111], [6.102, 4.187, 5.338], [0.84, 2.3, 2.092], [5.413, 0.547, 7.372], [4.282, 7.137, 9.29], [7.123, 1.004, 5.658], [0.768, 4.26, 6.841], [10.016, 0.717, 5.73], [5.663, 3.26, 7.754], [5.841, 3.664, 0.113], [2.362, 1.741, 6.974], [7.733, 0.901, 8.962], [6.287, 8.416, 3.062], [5.281, 0.534, 2.498], [1.033, 3.387, 4.614], [10.035, 5.967, 3.92], [3.707, 4.546, 9.085], [0.376, 9.98, 2.351], [1.934, 7.598, 2.88], [0.327, 0.607, 8.644], [3.346, 2.344, 3.178], [6.818, 4.501, 2.761], [4.041, 1.969, 9.375], [0.595, 4.891, 1.217], [5.846, 8.532, 5.588], [8.786, 8.598, 9.702], [9.409, 1.069, 0.57], [10.218, 3.494, 9.375], [4.311, 0.544, 4.894]], "Si": [[1.129, 9.546, 8.466], [3.248, 6.479, 2.921], [1.602, 9.266, 3.134], [3.691, 6.007, 8.309], [4.885, 7.207, 0.432], [7.183, 4.687, 4.277], [5.012, 4.27, 6.499], [4.82, 3.379, 9.303], [3.938, 0.872, 3.361], [10.003, 7.676, 10.17], [5.943, 9.535, 1.905], [5.881, 7.551, 4.337], [10.09, 1.152, 2.08], [9.909, 4.742, 0.02], [0.044, 9.493, 5.668]], "Ti": [[9.468, 1.913, 8.846], [3.616, 0.929, 7.924], [8.72, 1.8, 5.099]]}}, "structure_relaxed_by_dft": {"cubic_cell_side_angstrom": 10.356, "positions_angstrom": {"Al": [[6.782, 4.815, 1.02], [10.22, 4.647, 5.254], [2.026, 3.202, 6.105], [8.246, 10.13, 10.281], [6.927, 1.617, 7.514], [0.613, 6.194, 2.421], [5.681, 10.29, 5.693], [1.875, 3.323, 2.975], [0.541, 5.761, 7.677], [9.007, 6.986, 5.022]], "O": [[6.245, 6.412, 0.596], [7.235, 6.446, 4.58], [2.949, 10.068, 2.784], [0.972, 8.472, 9.66], [4.825, 5.768, 7.162], [8.552, 2.436, 7.29], [5.009, 8.812, 0.738], [4.442, 6.755, 4.068], [3.826, 6.569, 1.471], [7.35, 9.905, 1.318], [10.088, 7.286, 1.361], [9.673, 6.108, 6.392], [9.163, 8.672, 5.083], [8.572, 3.916, 4.788], [1.355, 9.335, 4.734], [2.73, 9.789, 8.377], [3.592, 3.877, 5.918], [8.994, 1.404, 3.305], [2.183, 6.318, 7.805], [10.144, 6.091, 9.369], [8.413, 4.659, 0.516], [2.296, 5.206, 3.088], [0.489, 8.918, 7.111], [6.117, 4.207, 5.375], [0.829, 2.234, 2.096], [5.413, 0.556, 7.353], [4.221, 7.13, 9.308], [7.148, 1.033, 5.662], [0.756, 4.21, 6.831], [10.007, 0.733, 5.724], [5.61, 3.246, 7.752], [5.834, 3.658, 0.101], [2.452, 1.743, 6.946], [7.73, 0.903, 8.984], [6.155, 8.442, 3.041], [5.263, 0.586, 2.36], [1.041, 3.403, 4.579], [10.05, 5.985, 3.943], [3.678, 4.529, 9.077], [0.361, 9.938, 2.369], [1.937, 7.62, 2.91], [0.343, 0.617, 8.627], [3.343, 2.384, 3.112], [6.778, 4.537, 2.776], [4.042, 1.95, 9.41], [0.609, 4.828, 1.293], [5.874, 8.555, 5.598], [8.785, 8.57, 9.703], [9.408, 1.008, 0.56], [10.235, 3.454, 9.441], [4.388, 0.591, 4.796]], "Si": [[1.135, 9.546, 8.464], [3.262, 6.51, 2.95], [1.622, 9.285, 3.147], [3.663, 5.996, 8.32], [4.895, 7.226, 0.416], [7.175, 4.704, 4.281], [4.99, 4.289, 6.512], [4.796, 3.377, 9.313], [3.96, 0.916, 3.277], [10.011, 7.663, 10.177], [5.925, 9.556, 1.854], [5.858, 7.578, 4.343], [10.092, 1.09, 2.052], [9.916, 4.696, 0.082], [0.05, 9.508, 5.667]], "Ti": [[9.463, 1.905, 8.849], [3.63, 0.925, 7.963], [8.724, 1.786, 5.038]]}}, "run_times": ["a learned potential's quench at 7 K/ps in LAMMPS, 4 melts to a run, 4 runs (401 to 404 atoms): 4,588 to 4,713 s each on 4 vCPUs (AMD EPYC).", "a learned potential's quench of 6 small cells in LAMMPS (84 atoms): 274 s on 4 vCPUs (AMD EPYC).", "r²SCAN relaxation, 6 runs (79 to 84 atoms): 38 to 105 s each on 16 vCPUs (AMD EPYC).", "r²SCAN single point, 6 runs (79 to 84 atoms): 6 to 11 s each on 16 vCPUs (AMD EPYC).", "HSE06 single point, 6 runs (79 to 84 atoms): 13 to 35 s each on 16 vCPUs (AMD EPYC)."]}